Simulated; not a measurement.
{"material": "C2/c SrSiO₃(10-1) on Fm-3m Tl₂PtCl₆(100)", "family": "junctions of semiconductors and insulators", "design": {"substrate": "Tl2PtCl6", "film": "SrSiO3", "fit": 1}, "method": "One abrupt interface between two stoichiometric slabs in vacuum, at 0 K, with the film strained to the substrate. Indices are on the axes of each space group's standard setting. Each crystal was relaxed beforehand in r²SCAN+rVV10 in VASP. The learned potential PET-MAD ranked its faces and endings, and with D3 chose the arrangement, and but for magnetic metals and some other magnets set the film's thinning and inner displacements and each slab's far face, which DFT holds as they are. r²SCAN+rVV10 in our DFT code (PAW, 480 eV, dipole correction) relaxed up to 6 Å on each side of the interface, and the same atoms of each slab alone, for up to three pairs of endings. The values are those of the pair with the highest work of separation less the cost of its two cuts, which is the potential's less what the bare slabs gain in DFT. Band edges are those of the unstrained bulk crystals in HSE06, plus any spin–orbit shift from r²SCAN in VASP, lined up by the atoms' potentials in each slab's middle, and followed to the interface along any field there.", "check_against_measurements": {"summary": "The valence offsets were compared with published measurements on 103 pairs, whatever face was measured, and the conduction offsets on 40, many of them derived from measured gaps. They were 0.91 and 0.93 eV off (root mean square). Half of the valence offsets were within 0.38 eV, but 19 missed by over 1 eV, and the worst by 3.9 eV. Sorted afterwards, those with a face that is said to be made neutral by a partly filled plane, or with a warning of a field, did no better than predicting no change, and those with a gap of over 6 eV were about 1.2 eV off. The work and the dipole are unchecked. About a fifth of the library was added after this comparison: most of its magnets, ordered alloys and semimetals, every crystal of over 24 atoms, and those with Pr, Nd or a noble gas.", "properties": {"valence offset": {"bar": "missed, with a mean error in a change of 0.92 eV, against a bar of 0.35 and 1.76 for predicting no change", "least_change_taken_as_resolved": "0.95 eV"}, "conduction offset": {"bar": "missed, with a mean error in a change of 0.70 eV, against a bar of 0.35 and 1.42 for predicting no change", "least_change_taken_as_resolved": "0.95 eV"}}}, "known_limit": "Our DFT code often warns that a k-mesh, which is shifted off Γ, lacks the crystal's symmetry. For 107 bulk crystals with that warning, the HSE06 gaps were within 0.1 eV of VASP's. Its effect on the slabs is untested.", "warnings": ["Only those faces of SrSiO₃ that have small cells were tried, so it may have one of lower energy.", "Nothing tests how far the two crystals would react in time, or whether this interface could be grown. Other faces, endings or oxygen contents can give very different values."], "caution": "Some of these results are doubtful; see the notes after them.", "substrate": {"formula": "Tl2PtCl6", "space_group": "Fm-3m", "lattice_lengths_A": [9.698, 9.698, 9.698], "face": "(100)", "cells_in_the_ending": 1, "outer_planes_before_relaxing": "TlCl, PtCl₄ at 2.4 Å (the cut goes through a plane of Tl₂Cl₂, and leaves it partly filled, with TlCl)", "on_the_relaxed_bare_face": "each element's outermost atom lies at a depth of 0.0 Å for Cl, 0.4 Å for Tl and 2.3 Å for Pt", "hse06_gap_eV": 2.56, "r2scan_rvv10_gap_without_spin_orbit_coupling_eV": 1.67, "spin_orbit_coupling_included": true, "bare_ionisation_energy_eV": 6.97, "bare_electron_affinity_eV": 4.41}, "film": {"formula": "SrSiO3", "space_group": "C2/c", "lattice_lengths_A": [12.29, 7.119, 10.878], "face": "(10-1)", "cells_in_the_ending": 1, "outer_planes_before_relaxing": "O₂, Sr₂ at 1.0 Å, Si₂O₂ at 1.5 Å, O₄ at 1.7 Å", "on_the_relaxed_bare_face": "each element's outermost atom lies at a depth of 0.0 Å for O, 0.9 Å for Sr and 1.2 Å for Si", "note": "The lattice lengths are the unstrained crystal's, and the bare levels the strained film's.", "hse06_gap_eV": 6.46, "r2scan_rvv10_gap_without_spin_orbit_coupling_eV": 5.24, "spin_orbit_coupling_included": true, "bare_ionisation_energy_eV": 7.87, "bare_electron_affinity_eV": 1.41}, "fit": "1 cell of SrSiO₃(10-1) on 2 of Tl₂PtCl₆(100), with [010] along [011], in 94.0 Å² and 192 atoms; the film is strained by +4.8% and −3.7% in the plane and +0.4% along its normal", "values": {"valence_offset_eV": -0.66, "conduction_offset_eV": 3.23, "work_of_separation_J_per_m2": 0.51, "shortest_distance_across_A": 2.51, "interface_dipole_eV": 0.24, "alignment": "straddling (type I), with the lower conduction edge in Tl₂PtCl₆ and the higher valence edge in Tl₂PtCl₆"}, "standard_errors": {}, "definitions": {"valence_offset_eV": "The film's valence edge less the substrate's.", "conduction_offset_eV": "The film's conduction edge less the substrate's.", "work_of_separation_J_per_m2": "The energy to part the interface into two relaxed slabs, with the film still strained.", "shortest_distance_across_A": "The shortest distance between an atom of the substrate and one of the film.", "interface_dipole_eV": "How far joining raises the film's levels against the substrate's, from where a common vacuum level puts them."}, "search": ["the learned potential PET-MAD, with D3's dispersion, relaxed 32 placings, and has a work of separation of 0.56 J/m² for this one", "Tl₂PtCl₆ ends, before relaxing and in one cell of its face, in TlCl, PtCl₄ at 2.4 Å (the cut goes through a plane of Tl₂Cl₂, and leaves it partly filled, with TlCl)", "SrSiO₃ ends, before relaxing and in one cell of its face, in O₂, Sr₂ at 1.0 Å, Si₂O₂ at 1.5 Å, O₄ at 1.7 Å"], "other_endings": [], "bonding": "shortest distance across 2.51 Å (O–Tl, the film's atom first); contacts within 1.17 times their covalent radii and 0.7 Å of both atoms' shortest: Sr–Cl 5.3 per nm² at 3.09–3.31 Å", "structure": {"cell_A": [[6.857, 0.0, 0.0], [0.0, 13.714, 0.0], [0.0, 0.0, 53.76]], "symbols": "Tl Cl Pt Cl Cl Cl Cl Cl Tl Tl Cl Pt Cl Cl Cl Cl Cl Tl Tl Cl Pt Cl Cl Cl Cl Cl Tl Tl Cl Pt Cl Cl Cl Cl Cl Tl Tl Cl Pt Cl Cl Cl Cl Cl Tl Tl Cl Pt Cl Cl Cl Cl Cl Tl Tl Cl Pt Cl Cl Cl Cl Cl Tl Tl Cl Pt Cl Cl Cl Cl Cl Tl O O Sr Sr Si Si O O O O O O Sr Sr Si Si O O O O O O O O Si Si Sr Sr O O O O Sr Sr Si Si O O O O O O Sr Sr Si Si O O O O O O O O Si Si Sr Sr O O O O Sr Sr Si Si O O O O O O Sr Sr Si Si O O O O O O O O Si Si Sr Sr O O O O Sr Sr Si Si O O O O O O Sr Sr Si Si O O O O O O O O Si Si Sr Sr O O", "substrate_atoms": 72, "positions_from_the_learned_potential_A": [[3.41, 13.71, 7.62], [3.42, 3.42, 7.29], [3.43, 3.42, 9.63], [1.77, 5.07, 9.65], [5.07, 1.77, 9.64], [1.78, 1.76, 9.65], [5.06, 5.08, 9.64], [3.43, 3.42, 11.97], [0.01, 3.43, 12.07], [3.43, 13.71, 12.14], [6.86, 13.71, 12.22], [0.0, 0.0, 14.55], [5.21, 1.65, 14.55], [1.65, 5.21, 14.55], [5.21, 5.21, 14.55], [1.65, 1.65, 14.55], [0.0, 0.0, 16.88], [3.43, 0.0, 16.98], [0.0, 3.43, 16.98], [3.43, 3.43, 17.07], [3.43, 3.43, 19.4], [1.78, 5.07, 19.4], [5.07, 1.78, 19.4], [1.78, 1.78, 19.4], [5.07, 5.07, 19.4], [3.42, 3.45, 21.74], [0.03, 3.48, 21.78], [3.46, 0.08, 21.65], [0.27, 13.44, 22.32], [6.52, 13.52, 24.54], [5.22, 1.7, 23.99], [1.71, 4.99, 24.3], [5.22, 5.34, 24.34], [1.62, 1.04, 24.98], [5.72, 0.02, 26.79], [6.55, 3.27, 26.22], [3.41, 6.86, 7.62], [3.42, 10.28, 7.29], [3.43, 10.28, 9.63], [1.77, 11.93, 9.65], [5.07, 8.63, 9.64], [1.78, 8.62, 9.65], [5.06, 11.94, 9.64], [3.43, 10.28, 11.97], [0.01, 10.28, 12.07], [3.43, 6.85, 12.14], [6.86, 6.86, 12.22], [0.0, 6.86, 14.55], [5.21, 8.5, 14.55], [1.65, 12.07, 14.55], [5.21, 12.07, 14.55], [1.65, 8.5, 14.55], [0.0, 6.86, 16.88], [3.43, 6.86, 16.98], [0.0, 10.29, 16.98], [3.43, 10.29, 17.07], [3.43, 10.29, 19.4], [1.78, 11.93, 19.4], [5.07, 8.64, 19.4], [1.78, 8.64, 19.4], [5.07, 11.93, 19.4], [3.4, 10.24, 21.75], [0.04, 10.22, 21.95], [3.54, 6.86, 21.91], [0.18, 6.87, 22.12], [0.21, 6.77, 24.43], [5.53, 8.54, 24.47], [0.86, 11.61, 25.05], [4.67, 12.21, 24.02], [2.04, 8.23, 24.52], [0.28, 6.66, 26.81], [4.66, 10.61, 26.59], [0.24, 4.07, 46.46], [5.64, 10.94, 46.47], [6.54, 12.98, 45.53], [6.22, 6.12, 45.53], [0.81, 3.25, 45.26], [5.09, 10.11, 45.26], [3.43, 10.18, 45.06], [2.47, 3.34, 45.07], [4.13, 5.48, 44.82], [1.77, 12.33, 44.83], [0.49, 1.69, 44.93], [5.41, 8.55, 44.93], [3.05, 7.71, 43.94], [2.85, 0.85, 43.94], [2.44, 11.08, 44.09], [3.46, 4.22, 44.09], [5.66, 10.98, 43.9], [0.24, 4.12, 43.89], [5.31, 13.55, 43.32], [0.59, 6.69, 43.33], [1.67, 9.95, 43.24], [4.23, 3.09, 43.25], [2.53, 5.01, 42.94], [3.37, 11.87, 42.94], [5.01, 12.05, 42.81], [0.89, 5.19, 42.81], [6.26, 2.09, 42.49], [6.49, 8.95, 42.49], [4.0, 8.14, 41.82], [1.9, 1.28, 41.82], [5.37, 11.46, 41.37], [0.54, 4.61, 41.36], [3.01, 3.68, 40.8], [2.9, 10.54, 40.79], [4.33, 7.42, 40.44], [1.57, 0.56, 40.44], [6.77, 0.67, 40.26], [5.98, 7.53, 40.26], [0.83, 9.5, 40.13], [5.08, 2.64, 40.14], [3.96, 5.91, 40.05], [1.94, 12.77, 40.05], [6.38, 11.83, 39.23], [6.38, 4.97, 39.23], [5.79, 1.54, 39.23], [0.11, 8.4, 39.23], [2.18, 1.55, 39.23], [3.72, 8.4, 39.23], [1.94, 4.03, 38.4], [3.96, 10.89, 38.41], [5.07, 0.45, 38.32], [0.82, 7.3, 38.33], [5.98, 9.27, 38.2], [6.77, 2.41, 38.2], [1.57, 2.52, 38.03], [4.33, 9.38, 38.03], [2.9, 6.26, 37.67], [3.0, 13.12, 37.67], [0.56, 12.22, 37.06], [5.33, 5.36, 37.06], [1.91, 1.81, 36.64], [3.99, 8.66, 36.64], [6.43, 7.76, 36.03], [6.32, 0.91, 36.02], [0.9, 11.5, 35.67], [5.0, 4.65, 35.67], [3.35, 4.76, 35.49], [2.56, 11.62, 35.49], [4.25, 13.59, 35.37], [1.65, 6.73, 35.37], [0.53, 9.99, 35.29], [5.37, 3.14, 35.28], [2.95, 2.2, 34.46], [2.95, 9.06, 34.46], [2.36, 5.63, 34.46], [3.54, 12.48, 34.46], [5.61, 5.63, 34.46], [0.29, 12.48, 34.46], [5.37, 8.12, 33.64], [0.53, 1.26, 33.64], [1.65, 4.53, 33.56], [4.25, 11.38, 33.56], [2.55, 13.35, 33.44], [3.35, 6.49, 33.44], [5.0, 6.61, 33.26], [0.9, 13.46, 33.26], [6.33, 10.34, 32.86], [6.43, 3.48, 32.88], [4.01, 2.46, 32.34], [1.83, 9.25, 32.37], [5.32, 5.89, 31.87], [0.58, 12.75, 31.87], [3.08, 12.01, 31.16], [2.83, 5.13, 31.2], [4.33, 1.93, 30.87], [1.54, 8.79, 30.87], [6.74, 8.92, 30.7], [5.98, 2.07, 30.73], [0.8, 4.06, 30.63], [5.15, 10.99, 30.45], [4.0, 0.46, 30.3], [1.87, 7.33, 30.28], [6.23, 6.41, 29.71], [6.52, 13.25, 29.7], [5.81, 9.79, 29.6], [0.1, 2.96, 29.71], [2.16, 9.98, 29.91], [3.68, 3.07, 29.85], [1.94, 12.33, 28.79], [3.9, 5.46, 28.8], [4.97, 8.64, 28.88], [0.86, 1.83, 28.89], [5.94, 3.9, 28.79], [6.85, 10.57, 28.58], [1.65, 10.76, 28.51], [4.28, 3.92, 28.53], [2.81, 0.96, 27.9], [3.01, 7.65, 27.93], [2.34, 9.96, 27.33], [3.91, 3.08, 27.25]], "relaxed_positions_A": [[3.41, 13.71, 7.62], [3.42, 3.42, 7.29], [3.43, 3.42, 9.63], [1.77, 5.07, 9.65], [5.07, 1.77, 9.64], [1.78, 1.76, 9.65], [5.06, 5.08, 9.64], [3.43, 3.42, 11.97], [0.01, 3.43, 12.07], [3.43, 13.71, 12.14], [6.86, 13.71, 12.22], [0.0, 0.0, 14.55], [5.21, 1.65, 14.55], [1.65, 5.21, 14.55], [5.21, 5.21, 14.55], [1.65, 1.65, 14.55], [0.0, 0.0, 16.88], [3.43, 0.0, 16.98], [0.0, 3.43, 16.98], [3.43, 3.43, 17.07], [3.43, 3.43, 19.4], [1.78, 5.07, 19.4], [5.07, 1.78, 19.4], [1.78, 1.78, 19.4], [5.07, 5.07, 19.4], [3.42, 3.44, 21.73], [0.02, 3.51, 21.81], [3.47, 0.08, 21.66], [0.33, 13.41, 22.27], [6.55, 13.51, 24.48], [5.25, 1.67, 23.92], [1.71, 5.0, 24.26], [5.23, 5.3, 24.31], [1.63, 1.03, 24.93], [5.76, -0.01, 26.72], [6.53, 3.22, 26.22], [3.41, 6.86, 7.62], [3.42, 10.28, 7.29], [3.43, 10.28, 9.63], [1.77, 11.93, 9.65], [5.07, 8.63, 9.64], [1.78, 8.62, 9.65], [5.06, 11.94, 9.64], [3.43, 10.28, 11.97], [0.01, 10.28, 12.07], [3.43, 6.85, 12.14], [6.86, 6.86, 12.22], [0.0, 6.86, 14.55], [5.21, 8.5, 14.55], [1.65, 12.07, 14.55], [5.21, 12.07, 14.55], [1.65, 8.5, 14.55], [0.0, 6.86, 16.88], [3.43, 6.86, 16.98], [0.0, 10.29, 16.98], [3.43, 10.29, 17.07], [3.43, 10.29, 19.4], [1.78, 11.93, 19.4], [5.07, 8.64, 19.4], [1.78, 8.64, 19.4], [5.07, 11.93, 19.4], [3.4, 10.25, 21.73], [0.04, 10.21, 22.01], [3.51, 6.87, 21.97], [0.14, 6.86, 22.08], [0.19, 6.76, 24.39], [5.5, 8.51, 24.45], [0.89, 11.6, 25.0], [4.71, 12.2, 23.96], [1.98, 8.25, 24.45], [0.27, 6.65, 26.76], [4.67, 10.59, 26.57], [0.24, 4.09, 46.43], [5.65, 10.95, 46.44], [6.54, 12.99, 45.49], [6.22, 6.14, 45.49], [0.81, 3.27, 45.22], [5.09, 10.13, 45.22], [3.43, 10.2, 45.03], [2.47, 3.35, 45.04], [4.13, 5.49, 44.79], [1.77, 12.35, 44.79], [0.5, 1.71, 44.89], [5.41, 8.57, 44.9], [3.05, 7.72, 43.9], [2.85, 0.87, 43.9], [2.44, 11.1, 44.05], [3.46, 4.24, 44.06], [5.66, 11.0, 43.87], [0.25, 4.14, 43.86], [5.32, 13.56, 43.29], [0.59, 6.71, 43.29], [1.67, 9.97, 43.2], [4.23, 3.11, 43.21], [2.54, 5.03, 42.9], [3.37, 11.89, 42.9], [5.01, 12.06, 42.77], [0.9, 5.21, 42.77], [6.27, 2.11, 42.46], [6.49, 8.97, 42.46], [4.0, 8.15, 41.79], [1.9, 1.3, 41.79], [5.37, 11.48, 41.33], [0.54, 4.63, 41.33], [3.01, 3.7, 40.76], [2.9, 10.56, 40.76], [4.33, 7.44, 40.4], [1.57, 0.58, 40.4], [6.78, 0.69, 40.22], [5.99, 7.55, 40.22], [0.83, 9.52, 40.1], [5.08, 2.66, 40.1], [3.96, 5.93, 40.02], [1.94, 12.79, 40.02], [6.38, 11.85, 39.2], [6.38, 4.99, 39.2], [5.79, 1.56, 39.2], [0.11, 8.42, 39.2], [2.19, 1.56, 39.2], [3.72, 8.42, 39.2], [1.94, 4.05, 38.37], [3.96, 10.9, 38.37], [5.08, 0.46, 38.29], [0.83, 7.31, 38.29], [5.98, 9.28, 38.17], [6.78, 2.43, 38.17], [1.57, 2.54, 37.99], [4.33, 9.4, 37.99], [2.9, 6.28, 37.63], [3.01, 13.14, 37.63], [0.57, 12.23, 37.02], [5.34, 5.38, 37.02], [1.91, 1.82, 36.6], [3.99, 8.68, 36.6], [6.44, 7.78, 35.99], [6.33, 0.93, 35.99], [0.9, 11.52, 35.63], [5.0, 4.67, 35.63], [3.35, 4.78, 35.45], [2.56, 11.64, 35.46], [4.26, 13.6, 35.33], [1.65, 6.75, 35.33], [0.54, 10.01, 35.25], [5.37, 3.16, 35.25], [2.95, 2.22, 34.43], [2.95, 9.08, 34.43], [2.36, 5.65, 34.43], [3.54, 12.5, 34.43], [5.61, 5.65, 34.43], [0.29, 12.5, 34.43], [5.37, 8.13, 33.6], [0.53, 1.27, 33.61], [1.65, 4.55, 33.52], [4.25, 11.4, 33.52], [2.56, 13.37, 33.4], [3.35, 6.51, 33.4], [5.0, 6.62, 33.22], [0.9, 13.48, 33.22], [6.34, 10.36, 32.86], [6.43, 3.49, 32.87], [3.99, 2.51, 32.29], [1.85, 9.33, 32.32], [5.32, 5.9, 31.83], [0.58, 12.76, 31.83], [3.07, 11.99, 31.16], [2.84, 5.1, 31.21], [4.32, 1.95, 30.83], [1.54, 8.81, 30.85], [6.74, 8.94, 30.67], [5.98, 2.08, 30.69], [0.81, 4.07, 30.6], [5.15, 11.01, 30.41], [4.0, 0.47, 30.28], [1.87, 7.33, 30.29], [6.25, 6.4, 29.71], [6.51, 13.25, 29.68], [5.82, 9.8, 29.58], [0.1, 2.97, 29.68], [2.17, 9.95, 29.84], [3.68, 3.05, 29.78], [1.94, 12.33, 28.75], [3.9, 5.47, 28.77], [4.99, 8.65, 28.84], [0.85, 1.85, 28.83], [5.94, 3.92, 28.76], [6.86, 10.57, 28.53], [1.65, 10.77, 28.46], [4.29, 3.93, 28.49], [2.83, 0.97, 27.93], [2.99, 7.68, 28.0], [2.34, 9.98, 27.27], [3.95, 3.1, 27.19]], "largest_force_eV_per_A": 0.06}, "notes_on_the_results": {"warnings": ["Tl₂PtCl₆'s bare levels, and so the dipole, are those of its partly filled plane, and may be far from a real surface's. So may the line-up, where the crystals hardly bond.", "The joined cell has rearranged, moving an atom of Tl in Tl₂PtCl₆ by 2.2 Å, and another search could end elsewhere."]}, "run_times": ["structure search with the learned potential PET-MAD and D3 (192 atoms): 914 s on 16 vCPUs (AMD EPYC).", "r²SCAN+rVV10 potentials and edges of a bulk crystal in our DFT code, 2 runs (9 to 30 atoms): 7 to 16 s each on 16 vCPUs (AMD EPYC).", "HSE06 band edges of a bulk crystal in our DFT code (9 atoms): 12 s on 16 vCPUs (AMD EPYC).", "HSE06 band edges of a bulk crystal in our DFT code (30 atoms): 9 s on 60 vCPUs (AMD EPYC).", "r²SCAN+rVV10 relaxation of a slab in our DFT code, 3 runs (72 to 192 atoms): 49 to 597 s each on 16 vCPUs (AMD EPYC, Intel Xeon).", "r²SCAN+rVV10 single point of a slab in our DFT code, 3 runs (72 to 192 atoms): 45 to 243 s each on 16 vCPUs (AMD EPYC, Intel Xeon)."]}